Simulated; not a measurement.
{"formula": "SrYO(BO3)", "space_group": "Pnma", "property": "phonon spectrum", "method": {"name": "harmonic phonons by finite displacements in r²SCAN", "program": "The DFT code for the forces and phonopy 4.13 for the interpolation, with our own scripts for the force constants and sums", "known_error": "In our tests of r²SCAN on insulators without moments, the highest optical frequency at Γ, without any longitudinal shift, was typically 1.3% from the measured one (91 crystals) and the entropy at 298 K 1.2% (62), with nine in ten within about 6 and 4%, but one soft polar mode was 30% too low."}, "notes": ["The force constants are from frozen waves at 8 distinct wavevectors, on a superlattice that is at least 7 Å across.", "The LO–TO splitting is from Born charges and ε∞ found by perturbation theory with r²SCAN.", "The optical frequencies at Γ are without the shift of the longitudinal modes.", "On a superlattice under 10 Å across the displacements may be off by 5% or more, since it has few of the long waves on which they rest.", "The sums over the modes are given whether or not the crystal survives to each temperature, and leave out anharmonicity and thermal expansion.", "An instability between the calculated wavevectors could be missed, as could a weak one to a uniform strain.", "The Debye temperature is that of a Debye spectrum with the same mean frequency, and can lie far from the usual one, which rests on the sound waves.", "The dispersion's lines are in the reciprocal axes of the conventional cell, and run from Γ up to the wave that doubles the primitive cell. A point with * is interpolated, which is least sure for the lowest branches, and can make a real mode imaginary. At ζ = 0 the longitudinal modes have their shift for that direction. On a superlattice under 10 Å across, a low mode with * can be off by half or more, as one was in our test of HfVGe.", "Wavevectors q are in the reciprocal axes of the conventional cell.", "The remaining notes are on the crystal's structure and ground state.", "The gap in r²SCAN is typically 20 to 30% too narrow, by our tests."], "structure": {"cell": {"a": 10.925, "b": 3.643, "c": 9.628}, "sites": [["Sr", "4c", 0.0843, 0.25, 0.1561], ["Y", "4c", 0.1097, 0.25, 0.5828], ["B", "4c", 0.2059, 0.25, 0.8645], ["O", "4c", 0.0019, 0.25, 0.3855], ["O", "4c", 0.0786, 0.25, 0.8605], ["O", "4c", 0.2655, 0.25, 0.9907], ["O", "4c", 0.2701, 0.25, 0.7406]], "relaxed_in": "r²SCAN", "starting_structure": "a guess, made by putting other elements into another crystal's structure, and relaxing or resizing it with learned potentials"}, "values": {"has_imaginary_modes": false, "highest_frequency_cm-1": 1347, "optical_frequencies_at_gamma_cm-1": [62, 82, 82, 85, 90, 98, 106, 107, 112, 132, 139, 146, 146, 149, 154, 156, 159, 170, 172, 172, 174, 180, 183, 184, 198, 220, 222, 223, 227, 228, 232, 236, 239, 240, 240, 245, 247, 257, 258, 264, 304, 306, 309, 317, 360, 388, 389, 394, 395, 441, 441, 450, 461, 472, 510, 511, 518, 591, 595, 596, 599, 614, 618, 623, 624, 729, 729, 729, 729, 919, 921, 921, 923, 1184, 1208, 1239, 1247, 1254, 1275, 1330, 1331], "highest_longitudinal_frequency_at_gamma_cm-1": 1347, "frequencies_at_zone_boundary_cm-1": {"q = (1/2, 0, 0)": [40, 40, 61, 61, 81, 81, 97, 97, 100, 100, 104, 104, 110, 110, 134, 134, 148, 148, 162, 162, 170, 170, 182, 182, 183, 183, 204, 204, 222, 222, 223, 223, 228, 228, 234, 234, 239, 239, 251, 251, 255, 255, 305, 305, 308, 308, 359, 359, 388, 388, 395, 395, 441, 441, 460, 460, 511, 511, 521, 521, 592, 592, 597, 597, 613, 613, 628, 628, 729, 729, 729, 729, 920, 920, 922, 922, 1220, 1220, 1247, 1247, 1276, 1276, 1339, 1339], "q = (0, 0, 1/2)": [43, 43, 68, 68, 79, 79, 82, 82, 101, 101, 113, 113, 125, 125, 147, 147, 147, 147, 161, 161, 176, 176, 177, 177, 184, 184, 219, 219, 227, 227, 229, 229, 232, 232, 232, 232, 236, 236, 237, 237, 260, 260, 272, 272, 313, 313, 357, 357, 389, 389, 395, 395, 441, 441, 481, 481, 499, 499, 522, 522, 593, 593, 596, 596, 619, 619, 620, 620, 729, 729, 729, 729, 920, 920, 922, 922, 1192, 1192, 1254, 1254, 1297, 1297, 1338, 1338], "q = (1/2, 0, 1/2)": [50, 50, 66, 66, 71, 71, 82, 82, 103, 103, 117, 117, 120, 120, 148, 148, 157, 157, 160, 160, 175, 175, 178, 178, 184, 184, 196, 196, 219, 219, 228, 228, 229, 229, 232, 232, 236, 236, 252, 252, 267, 267, 276, 276, 313, 313, 350, 350, 395, 395, 398, 398, 441, 441, 459, 459, 513, 513, 521, 521, 593, 593, 594, 594, 616, 616, 624, 624, 729, 729, 729, 729, 920, 920, 922, 922, 1205, 1205, 1241, 1241, 1304, 1304, 1332, 1332], "q = (0, 1/2, 0)": [98, 98, 101, 101, 109, 109, 123, 123, 136, 136, 142, 142, 148, 148, 159, 159, 162, 162, 174, 174, 188, 188, 191, 191, 211, 211, 222, 222, 238, 238, 240, 240, 254, 254, 257, 257, 259, 259, 279, 279, 296, 296, 296, 296, 316, 316, 322, 322, 378, 378, 379, 379, 444, 444, 446, 446, 524, 524, 533, 533, 587, 587, 592, 592, 604, 604, 611, 611, 759, 759, 761, 761, 914, 914, 915, 915, 1186, 1186, 1189, 1189, 1250, 1250, 1250, 1250], "q = (0, 1/2, 1/2)": [99, 99, 107, 107, 123, 123, 128, 128, 134, 134, 138, 138, 144, 144, 163, 163, 164, 164, 169, 169, 185, 185, 191, 191, 205, 205, 219, 219, 244, 244, 248, 248, 253, 253, 257, 257, 263, 263, 273, 273, 286, 286, 292, 292, 323, 323, 324, 324, 377, 377, 380, 380, 440, 440, 446, 446, 525, 525, 539, 539, 588, 588, 589, 589, 604, 604, 611, 611, 759, 759, 761, 761, 914, 914, 915, 915, 1186, 1186, 1189, 1189, 1250, 1250, 1250, 1250], "q = (1/2, 1/2, 0)": [100, 100, 100, 100, 119, 119, 119, 119, 135, 135, 135, 135, 155, 155, 155, 155, 166, 166, 166, 166, 191, 191, 191, 191, 217, 217, 217, 217, 238, 238, 238, 238, 255, 255, 255, 255, 268, 268, 268, 268, 298, 298, 298, 298, 319, 319, 319, 319, 379, 379, 379, 379, 445, 445, 445, 445, 528, 528, 528, 528, 589, 589, 589, 589, 608, 608, 608, 608, 760, 760, 760, 760, 914, 914, 914, 914, 1188, 1188, 1188, 1188, 1250, 1250, 1250, 1250], "q = (1/2, 1/2, 1/2)": [103, 103, 103, 103, 124, 124, 124, 124, 141, 141, 141, 141, 149, 149, 149, 149, 167, 167, 167, 167, 189, 189, 189, 189, 210, 210, 210, 210, 245, 245, 245, 245, 253, 253, 253, 253, 274, 274, 274, 274, 286, 286, 286, 286, 324, 324, 324, 324, 378, 378, 378, 378, 443, 443, 443, 443, 532, 532, 532, 532, 588, 588, 588, 588, 608, 608, 608, 608, 760, 760, 760, 760, 914, 914, 914, 914, 1188, 1188, 1188, 1188, 1250, 1250, 1250, 1250]}, "dispersion_cm-1": {"(ζ, 0, 0)": {"ζ = 0": [0, 0, 0, 62, 82, 82, 85, 90, 98, 106, 107, 112, 132, 139, 146, 146, 149, 154, 157, 159, 170, 172, 172, 174, 180, 183, 184, 198, 220, 222, 223, 227, 228, 232, 236, 239, 240, 240, 245, 247, 257, 258, 304, 306, 308, 309, 360, 360, 388, 389, 394, 395, 441, 441, 450, 469, 510, 511, 518, 525, 591, 595, 596, 599, 616, 618, 623, 623, 729, 729, 729, 729, 919, 921, 921, 923, 1208, 1239, 1247, 1254, 1267, 1275, 1330, 1347], "ζ = 1/4*": [21, 32, 50, 55, 79, 81, 81, 93, 100, 105, 109, 110, 117, 131, 141, 146, 147, 149, 157, 163, 170, 170, 171, 182, 183, 184, 188, 209, 218, 222, 223, 228, 228, 232, 232, 236, 239, 240, 245, 251, 256, 256, 304, 306, 307, 309, 359, 359, 388, 388, 394, 395, 441, 441, 453, 467, 510, 511, 519, 524, 591, 594, 596, 599, 613, 615, 626, 626, 729, 729, 729, 729, 919, 921, 921, 922, 1211, 1233, 1246, 1251, 1271, 1277, 1333, 1345], "ζ = 1/2": [40, 40, 61, 61, 81, 81, 97, 97, 100, 100, 104, 104, 110, 110, 134, 134, 148, 148, 162, 162, 170, 170, 182, 182, 183, 183, 204, 204, 222, 222, 223, 223, 228, 228, 234, 234, 239, 239, 251, 251, 255, 255, 305, 305, 308, 308, 359, 359, 388, 388, 395, 395, 441, 441, 460, 460, 511, 511, 521, 521, 592, 592, 597, 597, 613, 613, 628, 628, 729, 729, 729, 729, 920, 920, 922, 922, 1220, 1220, 1247, 1247, 1276, 1276, 1339, 1339]}, "(0, ζ, 0)": {"ζ = 0": [0, 0, 0, 62, 82, 82, 85, 90, 98, 106, 107, 112, 132, 139, 146, 146, 149, 154, 156, 159, 172, 172, 174, 180, 183, 184, 198, 206, 220, 222, 223, 227, 232, 236, 239, 240, 240, 245, 247, 257, 258, 264, 272, 304, 306, 309, 317, 360, 388, 389, 395, 441, 441, 450, 461, 472, 510, 511, 514, 518, 591, 595, 596, 599, 614, 618, 623, 623, 729, 729, 729, 752, 919, 921, 921, 923, 1184, 1208, 1239, 1247, 1254, 1275, 1330, 1331], "ζ = 1/4*": [64, 71, 83, 103, 105, 111, 112, 118, 123, 124, 129, 129, 134, 145, 147, 153, 154, 157, 166, 174, 178, 183, 194, 196, 204, 216, 217, 221, 223, 228, 235, 237, 241, 246, 247, 248, 253, 256, 262, 263, 265, 272, 283, 299, 311, 312, 316, 332, 373, 376, 412, 415, 438, 441, 462, 481, 495, 506, 520, 534, 588, 594, 594, 594, 606, 614, 614, 616, 745, 745, 747, 758, 914, 916, 917, 918, 1182, 1200, 1214, 1225, 1240, 1245, 1292, 1293], "ζ = 1/2": [98, 98, 101, 101, 109, 109, 123, 123, 136, 136, 142, 142, 148, 148, 159, 159, 162, 162, 174, 174, 188, 188, 191, 191, 211, 211, 222, 222, 238, 238, 240, 240, 254, 254, 257, 257, 259, 259, 279, 279, 296, 296, 296, 296, 316, 316, 322, 322, 378, 378, 379, 379, 444, 444, 446, 446, 524, 524, 533, 533, 587, 587, 592, 592, 604, 604, 611, 611, 759, 759, 761, 761, 914, 914, 915, 915, 1186, 1186, 1189, 1189, 1250, 1250, 1250, 1250]}, "(0, 0, ζ)": {"ζ = 0": [0, 0, 0, 62, 82, 82, 85, 90, 101, 106, 107, 112, 132, 139, 146, 146, 149, 154, 156, 167, 170, 172, 174, 180, 183, 184, 184, 220, 222, 223, 227, 228, 232, 236, 237, 239, 240, 240, 245, 247, 257, 258, 264, 304, 309, 317, 344, 360, 388, 389, 394, 395, 441, 441, 461, 472, 510, 511, 518, 525, 591, 595, 596, 599, 614, 618, 623, 624, 729, 729, 729, 729, 919, 921, 921, 923, 1184, 1208, 1244, 1254, 1275, 1330, 1331, 1336], "ζ = 1/4*": [22, 36, 51, 59, 74, 86, 86, 92, 93, 105, 109, 112, 127, 137, 140, 146, 148, 156, 157, 165, 171, 173, 180, 181, 182, 183, 195, 219, 225, 225, 228, 228, 231, 236, 236, 237, 237, 239, 240, 246, 256, 259, 263, 293, 309, 316, 349, 360, 389, 389, 394, 395, 441, 441, 467, 482, 499, 510, 520, 524, 591, 595, 595, 598, 616, 619, 622, 622, 729, 729, 729, 729, 919, 920, 922, 923, 1186, 1201, 1245, 1268, 1271, 1318, 1336, 1337], "ζ = 1/2": [43, 43, 68, 68, 79, 79, 82, 82, 101, 101, 113, 113, 125, 125, 147, 147, 147, 147, 161, 161, 176, 176, 177, 177, 184, 184, 219, 219, 227, 227, 229, 229, 232, 232, 232, 232, 236, 236, 237, 237, 260, 260, 272, 272, 313, 313, 357, 357, 389, 389, 395, 395, 441, 441, 481, 481, 499, 499, 522, 522, 593, 593, 596, 596, 619, 619, 620, 620, 729, 729, 729, 729, 920, 920, 922, 922, 1192, 1192, 1254, 1254, 1297, 1297, 1338, 1338]}}, "density_of_states": {"bin_width_cm-1": 100, "percent_of_modes": [6, 24, 23, 8, 7, 9, 5, 5, 0, 5, 0, 2, 6, 1]}, "mean_frequency_cm-1": 431, "mean_frequency_by_element_cm-1": {"Sr": 150, "Y": 191, "B": 882, "O": 449}, "debye_temperature_of_the_mean_frequency_K": 827, "widest_gap_cm-1": 259, "branch_groups": [{"branches": 48, "range_cm-1": [0, 360], "kinetic_energy_percent": {"O": 47, "Sr": 25, "Y": 24}}, {"branches": 12, "range_cm-1": [369, 539], "kinetic_energy_percent": {"O": 93}}, {"branches": 8, "range_cm-1": [586, 628], "kinetic_energy_percent": {"O": 93}}, {"branches": 4, "range_cm-1": [729, 762], "kinetic_energy_percent": {"B": 78, "O": 22}}, {"branches": 4, "range_cm-1": [913, 923], "kinetic_energy_percent": {"O": 100}}, {"branches": 8, "range_cm-1": [1182, 1347], "kinetic_energy_percent": {"B": 74, "O": 26}}], "zero_point_energy_meV_per_atom": 80.2, "vibrational_free_energy_meV_per_atom": {"50 K": 80, "100 K": 79, "200 K": 69, "298 K": 53, "600 K": -30, "1000 K": -194}, "vibrational_entropy_J_per_K_mol_atoms": {"50 K": 1.2, "100 K": 4.8, "200 K": 12.6, "298 K": 19.1, "600 K": 33.1, "1000 K": 44.9}, "isochoric_heat_capacity_J_per_K_mol_atoms": {"50 K": 2.9, "100 K": 8.1, "200 K": 14.4, "298 K": 17.7, "600 K": 22.1, "1000 K": 23.8}, "isochoric_specific_heat_at_298_K_J_per_g_K": 0.494, "mean_on_site_force_constant_N_per_m": {"Sr": 138, "Y": 244, "B": 595, "O": 262}, "rms_displacement_along_one_axis_at_298_K_Å": {"Sr": 0.079, "Y": 0.072, "B": 0.077, "O": 0.09}, "rms_displacement_along_one_axis_at_0_K_Å": {"Sr": 0.039, "Y": 0.036, "B": 0.053, "O": 0.059}, "rms_displacement_by_axis_at_298_K_Å": {"Sr": {"a": 0.075, "b": 0.082, "c": 0.079}, "Y": {"a": 0.069, "b": 0.069, "c": 0.077}, "B": {"a": 0.074, "b": 0.082, "c": 0.076}, "O": {"a": 0.081, "b": 0.1, "c": 0.088}}}, "ground_state": {"method": "r²SCAN", "program": "dft", "energy_above_hull_meV_per_atom": 0, "magnetic_order": "none"}, "notes_on_the_results": {"notes": ["The zone's boundary is listed only where a wave doubles the cell. The softest mode there has 40% of its kinetic energy on Y, 34% on Sr and 24% on O, and moves the atoms mostly along b."]}, "run_times": {"this_property": ["r²SCAN single point (28 atoms, 32 k-points): 17 s on 4 vCPUs (AMD EPYC).", "r²SCAN single point, 114 runs: from 6 s (28 atoms, 32 k-points) to 28 s (56 atoms, 16 k-points) on 16 vCPUs, summing to 29 min.", "r²SCAN DFPT permittivity and Born charges with their ground state (28 atoms, 32 k-points, further k-points of its own for the field's response): 22 s on 16 vCPUs (AMD EPYC).", "phonopy, phonon spectrum and thermal properties from given force constants (28 atoms): 6 s on 4 vCPUs (AMD EPYC).", "phonopy, phonon density of states from given force constants (28 atoms): 4 s on 4 vCPUs (AMD EPYC).", "phonopy, phonon dispersion from given force constants (28 atoms): 3 s on 4 vCPUs (AMD EPYC).", "Together these used 8.0 vCPU-hours."]}}